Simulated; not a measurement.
{"material": "Fm-3m TaC(100) on I4₁/amd ScPO₄(110)", "family": "metals on semiconductors and insulators", "design": {"substrate": "ScPO4", "film": "TaC", "fit": 1}, "method": "One abrupt interface between two stoichiometric slabs in vacuum, at 0 K, with the film strained to the substrate. Indices are on the axes of each space group's standard setting. Each crystal was relaxed beforehand in r²SCAN+rVV10 in VASP. The learned potential PET-MAD ranked its faces and endings, and with D3 chose the arrangement, and but for magnetic metals and some other magnets set the film's thinning and inner displacements and each slab's far face, which DFT holds as they are. r²SCAN+rVV10 in our DFT code (PAW, 480 eV, dipole correction) relaxed up to 6 Å on each side of the interface, and the same atoms of each slab alone, for up to three pairs of endings. The values are those of the pair with the highest work of separation less the cost of its two cuts, which is the potential's less what the bare slabs gain in DFT. Band edges are those of the unstrained bulk crystals in HSE06, plus any spin–orbit shift from r²SCAN in VASP, lined up by the atoms' potentials in each slab's middle, and followed to the interface along any field there.", "check_against_measurements": {"summary": "The barriers were compared with published measurements on 249 pairs, whatever face was measured and with a pair's two barriers related by its measured gap, and were 0.45 eV off for electrons and 0.53 for holes (root mean square), with the largest misses on wide gaps. Their differences between two substrates under one metal beat predicting none, though for electrons only narrowly without the gaps of over 5 eV, but those between two metals on one substrate didn't: they were 0.44 eV off against 0.38, though 70% of those measured at 0.2 eV or more had the right sign. The works were compared with those of 62 pairs, mostly from liquid drops on ceramics or glass and then raised by 28% (the median by which the solid metals' calculated surface energies exceed their liquids' measured surface tensions), and were 0.76 J/m² too high on average, most of all on nitrides, SiC and diamond, and their differences were worse than predicting none (1.04 against 0.54 J/m²). The dipole is unchecked. Where two metals' barriers were calculated to differ by 0.65 eV or more, the measured difference was typically a third of that, so a ranking of metals is the calculation's, and may not hold in real contacts. The 25 electron barriers that were calculated at 0.6 eV or less, with 1.5 eV or more for holes, were 0.5 eV too low on average. About a fifth of the library was added after this comparison: most of its magnets, ordered alloys and semimetals, every crystal of over 24 atoms, and those with Pr, Nd or a noble gas. Eleven electron barriers with those metals, seven of them Cr's, were then 0.77 eV off, or 0.43 without Cr on BN, which was 2.2 eV too low. Three more were stopped unfinished.", "properties": {"electron barrier": {"bar": "missed, with an error in a change of substrate of 0.63 eV, against a bar of 0.40 and 1.31 for predicting no change", "least_change_taken_as_resolved": "0.65 eV"}, "hole barrier": {"bar": "missed, with an error in a change of substrate of 0.80 eV, against a bar of 0.40 and 1.71 for predicting no change", "least_change_taken_as_resolved": "0.8 eV"}}, "failed": {"a barrier's change between two metals on one substrate": "an error of 0.44 eV, against a bar of 0.40 and 0.38 for predicting no change", "work of separation": "an error in a change of 1.04 J/m², against a bar of 0.45 and 0.54 for predicting no change"}}, "warnings": ["Nothing tests how far the two crystals would react in time, or whether this interface could be grown. Other faces, endings or oxygen contents can give very different values."], "caution": "Some of these results are doubtful; see the notes after them.", "substrate": {"formula": "ScPO4", "space_group": "I4_1/amd", "lattice_lengths_A": [6.562, 6.562, 5.797], "face": "(110)", "cells_in_the_ending": 1, "outer_planes_before_relaxing": "O₂, ScP at 0.8 Å, O₂ at 1.7 Å, O₂ at 2.3 Å", "on_the_relaxed_bare_face": "each element's outermost atom lies at a depth of 0.0 Å for O, 0.8 Å for P and 1.0 Å for Sc", "hse06_gap_eV": 6.71, "r2scan_rvv10_gap_without_spin_orbit_coupling_eV": 5.22, "spin_orbit_coupling_included": false, "bare_ionisation_energy_eV": 9.3, "bare_electron_affinity_eV": 2.6}, "film": {"formula": "TaC", "space_group": "Fm-3m", "lattice_lengths_A": [4.455, 4.455, 4.455], "face": "(100)", "cells_in_the_ending": 1, "outer_planes_before_relaxing": "TaC, TaC at 2.2 Å", "on_the_relaxed_bare_face": "each element's outermost atom lies at a depth of 0.0 Å for C and 0.2 Å for Ta", "note": "The lattice lengths are the unstrained crystal's, and the bare levels the strained film's.", "bare_work_function_eV": 3.67}, "fit": "8 cells of TaC(100) on 3 of ScPO₄(110), with [010] along [1-10], in 80.7 Å² and 240 atoms; the film is strained by +4.2% and −2.4% in the plane and +0.0% along its normal", "values": {"electron_barrier_eV": 1.59, "hole_barrier_eV": 5.12, "work_of_separation_J_per_m2": 0.72, "shortest_distance_across_A": 2.21, "interface_dipole_eV": -0.51}, "standard_errors": {}, "definitions": {"electron_barrier_eV": "The substrate's conduction edge less the Fermi level.", "hole_barrier_eV": "The Fermi level less the substrate's valence edge.", "work_of_separation_J_per_m2": "The energy to part the interface into two relaxed slabs, with the film still strained.", "shortest_distance_across_A": "The shortest distance between an atom of the substrate and one of the film.", "interface_dipole_eV": "How far joining raises the film's levels against the substrate's, from where a common vacuum level puts them."}, "search": ["the learned potential PET-MAD, with D3's dispersion, relaxed 32 placings, and has a work of separation of 0.82 J/m² for this one", "ScPO₄ ends, before relaxing and in one cell of its face, in O₂, ScP at 0.8 Å, O₂ at 1.7 Å, O₂ at 2.3 Å", "TaC ends, before relaxing and in one cell of its face, in TaC, TaC at 2.2 Å"], "other_endings": [], "bonding": "shortest distance across 2.21 Å (Ta–O, the film's atom first); contacts within 1.17 times their covalent radii and 0.7 Å of both atoms' shortest: Ta–O 6.2 per nm² at 2.21–2.69 Å, C–Sc 1.2 per nm² at 2.41 Å, Ta–Sc 1.2 per nm² at 3.45 Å", "structure": {"cell_A": [[-7.871, 4.917, 0.0], [-0.672, -9.834, 0.0], [0.0, 0.0, 44.8]], "symbols": "O O Sc P O O O O Sc P O O O O Sc P O O O O Sc P O O O O Sc P O O O O Sc P O O O O Sc P O O O O Sc P O O O O Sc P O O O O Sc P O O O O Sc P O O O O Sc P O O O O Sc P O O O O Sc P O O O O Sc P O O O O Sc P O O O O Sc P O O O O Sc P O O O O Sc P O O O O Sc P O O O O Sc P O O O O Sc P O O O O Sc P O O O O Sc P O O Ta C Ta C Ta C Ta C Ta C Ta C Ta C Ta C Ta C Ta C Ta C Ta C Ta C Ta C Ta C Ta C Ta C Ta C Ta C Ta C Ta C Ta C Ta C Ta C Ta C Ta C Ta C Ta C Ta C Ta C Ta C Ta C Ta C Ta C Ta C Ta C Ta C Ta C Ta C Ta C Ta C Ta C Ta C Ta C Ta C Ta C Ta C Ta C", "substrate_atoms": 144, "positions_from_the_learned_potential_A": [[-6.69, 1.14, 6.57], [-4.24, -1.15, 6.56], [-0.34, -4.92, 7.59], [-4.27, -2.46, 7.35], [-7.95, 2.19, 8.24], [-3.0, -2.18, 8.25], [-1.83, -4.56, 8.97], [-1.25, -0.35, 8.98], [-1.54, -2.46, 9.76], [-3.07, -4.92, 9.81], [-3.25, -3.65, 10.64], [-7.69, 3.64, 10.64], [-2.55, -1.27, 11.27], [-0.52, -3.65, 11.27], [-4.27, -2.46, 12.11], [-0.34, -4.92, 12.11], [-3.96, -0.38, 12.95], [-6.98, 0.38, 12.95], [-0.31, -2.08, 13.59], [-2.76, -2.84, 13.59], [-3.07, -4.92, 14.43], [-1.54, -2.46, 14.43], [-1.73, -1.19, 15.27], [-1.34, -3.73, 15.27], [-6.47, 1.19, 15.91], [-4.47, -1.19, 15.91], [-0.34, -4.92, 16.75], [-4.27, -2.46, 16.75], [-7.9, 2.08, 17.59], [-3.05, -2.08, 17.59], [-1.85, -4.54, 18.23], [-1.23, -0.38, 18.23], [-1.54, -2.46, 19.07], [-3.07, -4.92, 19.07], [-3.26, -3.68, 19.97], [-7.69, 3.67, 19.95], [-2.58, -1.31, 20.63], [-0.47, -3.64, 20.52], [-4.29, -2.48, 21.42], [-8.12, 0.02, 21.34], [-4.02, -0.39, 22.29], [-6.9, 0.47, 22.21], [-0.29, -2.08, 22.89], [-2.78, -2.77, 23.06], [-2.9, -4.92, 23.53], [-1.41, -2.61, 23.8], [-1.39, -1.51, 24.89], [-1.22, -3.99, 24.38], [-1.89, -8.69, 6.57], [-6.64, 3.77, 6.56], [-2.74, -0.0, 7.59], [-6.67, 2.46, 7.35], [-3.15, -7.65, 8.24], [-5.4, 2.74, 8.25], [-4.23, 0.35, 8.97], [-4.32, -5.27, 8.98], [-4.61, -7.37, 9.76], [-5.47, 0.0, 9.81], [-5.65, 1.27, 10.64], [-2.89, -6.19, 10.64], [-5.62, -6.19, 11.27], [-2.92, 1.27, 11.27], [-6.67, 2.46, 12.11], [-2.74, 0.0, 12.11], [-7.03, -5.3, 12.95], [-1.51, 0.38, 12.95], [-3.38, -7.0, 13.59], [-5.16, 2.08, 13.59], [-5.47, 0.0, 14.43], [-4.61, -7.38, 14.43], [-4.8, -6.11, 15.27], [-3.74, 1.19, 15.27], [-1.68, -8.64, 15.91], [-6.87, 3.73, 15.91], [-2.74, 0.0, 16.75], [-6.67, 2.46, 16.75], [-3.1, -7.76, 17.59], [-5.44, 2.84, 17.59], [-4.24, 0.38, 18.23], [-4.3, -5.3, 18.23], [-4.61, -7.38, 19.07], [-5.47, 0.0, 19.07], [-5.65, 1.27, 19.94], [-2.88, -6.19, 19.92], [-5.62, -6.22, 20.75], [-2.93, 1.24, 20.6], [-6.75, 2.54, 21.31], [-2.77, -0.03, 21.44], [-7.01, -5.33, 22.46], [-1.55, 0.31, 22.3], [-3.24, -7.03, 22.87], [-4.43, 1.62, 24.13], [-5.56, -0.09, 23.67], [-3.71, -7.57, 24.25], [-3.68, -6.17, 24.99], [-2.67, -8.54, 24.85], [-4.29, -3.78, 6.57], [-1.84, -6.06, 6.56], [-5.81, -4.92, 7.59], [-1.87, -7.38, 7.35], [-5.55, -2.73, 8.24], [-0.6, -7.1, 8.25], [-7.3, -4.56, 8.97], [-6.72, -0.35, 8.98], [-7.01, -2.46, 9.76], [-0.0, 0.0, 9.81], [-0.85, -8.56, 10.64], [-5.29, -1.27, 10.64], [-8.02, -1.27, 11.27], [-5.99, -3.65, 11.27], [-1.87, -7.38, 12.11], [-5.81, -4.92, 12.11], [-1.56, -5.3, 12.95], [-4.58, -4.54, 12.95], [-5.78, -2.08, 13.59], [-8.23, -2.84, 13.59], [-8.54, -4.92, 14.43], [-7.01, -2.46, 14.43], [-7.2, -1.19, 15.27], [-6.81, -3.73, 15.27], [-4.08, -3.73, 15.91], [-2.07, -6.11, 15.91], [-5.81, -4.92, 16.75], [-1.87, -7.38, 16.75], [-5.5, -2.84, 17.59], [-0.65, -7.0, 17.59], [-7.32, -4.54, 18.23], [-6.7, -0.38, 18.23], [-7.01, -2.46, 19.07], [-8.54, -4.92, 19.07], [-0.86, -8.58, 19.94], [-5.27, -1.27, 19.95], [-7.9, -1.27, 20.57], [-6.02, -3.68, 20.71], [-1.85, -7.39, 21.33], [-5.82, -4.94, 21.58], [-1.5, -5.29, 22.13], [-4.57, -4.55, 22.39], [-5.78, -2.18, 23.13], [-8.27, -2.83, 22.87], [-0.24, 0.1, 23.9], [-7.16, -2.36, 23.84], [-7.33, -0.98, 24.45], [-7.26, -3.52, 24.87], [-5.43, -4.48, 38.02], [-7.4, -3.26, 38.24], [-4.28, -2.64, 35.89], [-5.43, -4.49, 35.97], [-5.43, -4.49, 33.72], [-3.47, -5.72, 33.72], [-4.27, -2.65, 31.48], [-5.45, -4.48, 31.53], [-5.44, -4.48, 29.34], [-4.28, -2.63, 29.28], [-4.29, -2.62, 27.24], [-5.42, -4.51, 27.0], [-7.88, 4.74, 38.02], [-1.98, 1.05, 38.24], [-7.4, -3.26, 35.89], [-7.88, 4.73, 35.97], [-7.88, 4.73, 33.72], [-5.91, 3.5, 33.72], [-7.4, -3.26, 31.47], [-7.87, 4.72, 31.51], [-0.1, -0.13, 29.29], [-7.39, -3.28, 29.25], [-7.34, -3.29, 27.11], [-7.86, 4.73, 26.95], [-1.5, -6.94, 38.02], [-3.46, -5.71, 38.24], [-8.22, -0.19, 35.89], [-1.5, -6.95, 35.97], [-1.5, -6.95, 33.72], [-7.4, -3.26, 33.72], [-8.19, -0.2, 31.47], [-1.51, -6.93, 31.52], [-1.46, -6.98, 29.3], [-0.35, -5.11, 29.23], [-8.19, -0.19, 27.15], [-1.47, -6.93, 27.0], [-3.94, 2.28, 38.02], [-5.91, 3.5, 38.24], [-3.47, -5.72, 35.89], [-3.95, 2.27, 35.97], [-3.95, 2.27, 33.72], [-1.98, 1.04, 33.72], [-3.51, -5.68, 31.48], [-3.94, 2.27, 31.54], [-3.85, 2.24, 29.36], [-3.46, -5.71, 29.27], [-3.51, -5.68, 27.16], [-3.98, 2.26, 27.09], [-7.06, 1.66, 38.02], [-1.16, -2.03, 38.24], [-5.91, 3.5, 35.89], [-7.07, 1.66, 35.97], [-7.06, 1.66, 33.72], [-5.1, 0.43, 33.72], [-5.88, 3.48, 31.48], [-7.08, 1.67, 31.52], [-7.16, 1.7, 29.32], [-5.92, 3.5, 29.28], [-5.9, 3.48, 27.25], [-7.05, 1.67, 26.94], [-3.13, -0.8, 38.02], [-5.1, 0.43, 38.24], [-1.98, 1.04, 35.89], [-3.13, -0.8, 35.97], [-3.13, -0.8, 33.72], [-1.16, -2.03, 33.72], [-1.97, 1.04, 31.49], [-3.15, -0.79, 31.53], [-3.05, -0.81, 29.33], [-1.99, 1.06, 29.25], [-1.99, 1.08, 27.12], [-3.18, -0.77, 27.01], [-6.25, -1.41, 38.02], [-8.21, -0.18, 38.24], [-5.1, 0.43, 35.89], [-6.25, -1.41, 35.97], [-6.25, -1.41, 33.72], [-4.28, -2.64, 33.72], [-5.13, 0.45, 31.49], [-6.24, -1.42, 31.53], [-6.31, -1.41, 29.33], [-5.11, 0.43, 29.29], [-5.11, 0.43, 27.27], [-6.21, -1.42, 27.0], [-2.31, -3.87, 38.02], [-4.28, -2.64, 38.24], [-1.16, -2.03, 35.89], [-2.31, -3.87, 35.97], [-2.31, -3.87, 33.72], [-8.22, -0.18, 33.72], [-1.17, -2.02, 31.47], [-2.31, -3.88, 31.52], [-2.28, -3.89, 29.31], [-1.17, -2.02, 29.24], [-1.19, -2.0, 27.09], [-2.35, -3.85, 26.98]], "relaxed_positions_A": [[-6.69, 1.14, 6.57], [-4.24, -1.15, 6.56], [-0.34, -4.92, 7.59], [-4.27, -2.46, 7.35], [-7.95, 2.19, 8.24], [-3.0, -2.18, 8.25], [-1.83, -4.56, 8.97], [-1.25, -0.35, 8.98], [-1.54, -2.46, 9.76], [-3.07, -4.92, 9.81], [-3.25, -3.65, 10.64], [-7.69, 3.64, 10.64], [-2.55, -1.27, 11.27], [-0.52, -3.65, 11.27], [-4.27, -2.46, 12.11], [-0.34, -4.92, 12.11], [-3.96, -0.38, 12.95], [-6.98, 0.38, 12.95], [-0.31, -2.08, 13.59], [-2.76, -2.84, 13.59], [-3.07, -4.92, 14.43], [-1.54, -2.46, 14.43], [-1.73, -1.19, 15.27], [-1.34, -3.73, 15.27], [-6.47, 1.19, 15.91], [-4.47, -1.19, 15.91], [-0.34, -4.92, 16.75], [-4.27, -2.46, 16.75], [-7.9, 2.08, 17.59], [-3.05, -2.08, 17.59], [-1.85, -4.54, 18.23], [-1.23, -0.38, 18.23], [-1.54, -2.46, 19.07], [-3.07, -4.92, 19.07], [-3.26, -3.65, 19.93], [-7.68, 3.66, 19.92], [-2.56, -1.3, 20.62], [-0.48, -3.62, 20.47], [-4.3, -2.48, 21.43], [-8.12, 0.03, 21.3], [-4.04, -0.43, 22.29], [-6.86, 0.43, 22.1], [-0.26, -2.27, 22.92], [-2.78, -2.82, 22.95], [-2.95, -4.88, 23.48], [-1.46, -2.62, 23.77], [-1.63, -1.46, 24.77], [-1.39, -3.97, 24.51], [-1.89, -8.69, 6.57], [-6.64, 3.77, 6.56], [-2.74, -0.0, 7.59], [-6.67, 2.46, 7.35], [-3.15, -7.65, 8.24], [-5.4, 2.74, 8.25], [-4.23, 0.35, 8.97], [-4.32, -5.27, 8.98], [-4.61, -7.37, 9.76], [-5.47, 0.0, 9.81], [-5.65, 1.27, 10.64], [-2.89, -6.19, 10.64], [-5.62, -6.19, 11.27], [-2.92, 1.27, 11.27], [-6.67, 2.46, 12.11], [-2.74, 0.0, 12.11], [-7.03, -5.3, 12.95], [-1.51, 0.38, 12.95], [-3.38, -7.0, 13.59], [-5.16, 2.08, 13.59], [-5.47, 0.0, 14.43], [-4.61, -7.38, 14.43], [-4.8, -6.11, 15.27], [-3.74, 1.19, 15.27], [-1.68, -8.64, 15.91], [-6.87, 3.73, 15.91], [-2.74, 0.0, 16.75], [-6.67, 2.46, 16.75], [-3.1, -7.76, 17.59], [-5.44, 2.84, 17.59], [-4.24, 0.38, 18.23], [-4.3, -5.3, 18.23], [-4.61, -7.38, 19.07], [-5.47, 0.0, 19.07], [-5.65, 1.29, 19.9], [-2.87, -6.2, 19.9], [-5.59, -6.21, 20.6], [-2.95, 1.23, 20.61], [-6.72, 2.56, 21.39], [-2.78, -0.03, 21.48], [-6.97, -5.38, 22.35], [-1.6, 0.32, 22.39], [-3.29, -6.92, 22.8], [-4.77, 1.87, 23.71], [-5.63, -0.09, 23.7], [-4.08, -7.37, 24.06], [-4.12, -5.99, 24.79], [-3.18, -8.38, 24.81], [-4.29, -3.78, 6.57], [-1.84, -6.06, 6.56], [-5.81, -4.92, 7.59], [-1.87, -7.38, 7.35], [-5.55, -2.73, 8.24], [-0.6, -7.1, 8.25], [-7.3, -4.56, 8.97], [-6.72, -0.35, 8.98], [-7.01, -2.46, 9.76], [-0.0, 0.0, 9.81], [-0.85, -8.56, 10.64], [-5.29, -1.27, 10.64], [-8.02, -1.27, 11.27], [-5.99, -3.65, 11.27], [-1.87, -7.38, 12.11], [-5.81, -4.92, 12.11], [-1.56, -5.3, 12.95], [-4.58, -4.54, 12.95], [-5.78, -2.08, 13.59], [-8.23, -2.84, 13.59], [-8.54, -4.92, 14.43], [-7.01, -2.46, 14.43], [-7.2, -1.19, 15.27], [-6.81, -3.73, 15.27], [-4.08, -3.73, 15.91], [-2.07, -6.11, 15.91], [-5.81, -4.92, 16.75], [-1.87, -7.38, 16.75], [-5.5, -2.84, 17.59], [-0.65, -7.0, 17.59], [-7.32, -4.54, 18.23], [-6.7, -0.38, 18.23], [-7.01, -2.46, 19.07], [-8.54, -4.92, 19.07], [-0.88, -8.57, 19.91], [-5.28, -1.28, 19.92], [-7.95, -1.26, 20.49], [-6.03, -3.66, 20.61], [-1.87, -7.41, 21.34], [-5.82, -4.94, 21.46], [-1.49, -5.26, 22.11], [-4.55, -4.52, 22.23], [-5.81, -2.24, 23.16], [-8.32, -2.82, 22.77], [-0.7, 0.41, 24.43], [-7.25, -2.33, 23.74], [-7.44, -0.92, 24.26], [-7.47, -3.38, 24.87], [-5.88, -4.23, 37.93], [-7.85, -3.0, 38.15], [-4.74, -2.39, 35.8], [-5.89, -4.24, 35.87], [-5.89, -4.24, 33.63], [-3.92, -5.46, 33.63], [-4.64, -2.45, 31.39], [-5.89, -4.23, 31.44], [-5.97, -4.17, 29.24], [-4.71, -2.4, 29.19], [-4.67, -2.41, 27.13], [-5.86, -4.26, 26.96], [-8.33, 4.99, 37.93], [-2.43, 1.3, 38.15], [-7.86, -3.01, 35.8], [-8.34, 4.98, 35.87], [-8.34, 4.98, 33.63], [-6.37, 3.75, 33.63], [-7.79, -3.05, 31.37], [-8.35, 5.0, 31.4], [-0.57, 0.14, 29.15], [-7.85, -3.02, 29.19], [-7.69, -3.05, 27.05], [-8.33, 5.01, 26.81], [-1.95, -6.69, 37.93], [-3.92, -5.46, 38.15], [-8.67, 0.07, 35.8], [-1.95, -6.69, 35.87], [-1.95, -6.69, 33.63], [-7.86, -3.01, 33.63], [-8.77, 0.12, 31.36], [-1.95, -6.7, 31.42], [-1.85, -6.76, 29.18], [-0.82, -4.84, 29.14], [-8.78, 0.13, 27.03], [-1.96, -6.66, 26.94], [-4.4, 2.53, 37.93], [-6.37, 3.76, 38.15], [-3.92, -5.47, 35.8], [-4.4, 2.52, 35.87], [-4.4, 2.52, 33.63], [-2.43, 1.3, 33.63], [-3.97, -5.44, 31.38], [-4.39, 2.52, 31.44], [-4.31, 2.44, 29.24], [-3.94, -5.46, 29.18], [-3.99, -5.44, 27.08], [-4.43, 2.52, 26.99], [-7.52, 1.91, 37.93], [-1.61, -1.78, 38.15], [-6.37, 3.75, 35.8], [-7.52, 1.91, 35.87], [-7.52, 1.91, 33.63], [-5.55, 0.68, 33.63], [-6.36, 3.75, 31.38], [-7.52, 1.91, 31.43], [-7.47, 1.86, 29.22], [-6.36, 3.75, 29.17], [-6.32, 3.7, 27.13], [-7.51, 1.92, 26.9], [-3.58, -0.55, 37.93], [-5.55, 0.68, 38.15], [-2.43, 1.29, 35.8], [-3.59, -0.55, 35.87], [-3.58, -0.55, 33.63], [-1.62, -1.78, 33.63], [-2.43, 1.3, 31.38], [-3.58, -0.55, 31.43], [-3.63, -0.49, 29.23], [-2.43, 1.31, 29.2], [-2.48, 1.35, 27.05], [-3.6, -0.55, 26.92], [-6.7, -1.16, 37.93], [-8.67, 0.07, 38.15], [-5.55, 0.68, 35.8], [-6.7, -1.16, 35.87], [-6.7, -1.16, 33.63], [-4.74, -2.39, 33.63], [-5.63, 0.72, 31.39], [-6.7, -1.17, 31.43], [-6.74, -1.15, 29.22], [-5.57, 0.68, 29.16], [-5.59, 0.65, 27.08], [-6.67, -1.19, 26.95], [-2.77, -3.62, 37.93], [-4.73, -2.39, 38.15], [-1.62, -1.78, 35.8], [-2.77, -3.62, 35.87], [-2.77, -3.62, 33.63], [-8.67, 0.07, 33.63], [-1.54, -1.82, 31.35], [-2.77, -3.62, 31.43], [-2.74, -3.64, 29.21], [-1.61, -1.77, 29.17], [-1.66, -1.74, 27.04], [-2.79, -3.6, 26.92]], "largest_force_eV_per_A": 0.104}, "notes_on_the_results": {"known_limit": "Against measurements of liquid metals on crystals with a gap, this method's works of separation did worse than predicting no change. They are those of ideal, clean faces, and can be many times the measured ones, above all on diamond, SiC and nitrides. ", "warnings": ["The joined cell has rearranged, moving an atom of O in ScPO₄ by 1.3 Å, and another search could end elsewhere."]}, "run_times": ["structure search with the learned potential PET-MAD and D3 (240 atoms): 723 s on 16 vCPUs (AMD EPYC).", "r²SCAN+rVV10 potentials and edges of a bulk crystal in our DFT code (12 atoms): 5 s on 16 vCPUs (AMD EPYC).", "HSE06 band edges of a bulk crystal in our DFT code (12 atoms): 14 s on 16 vCPUs (AMD EPYC).", "r²SCAN+rVV10 relaxation of a slab in our DFT code, 4 runs (96 to 240 atoms): 89 to 3,290 s each on 16 vCPUs (Intel Xeon).", "r²SCAN+rVV10 single point of a slab in our DFT code (240 atoms): 270 s on 60 vCPUs (Intel Xeon).", "r²SCAN+rVV10 single point of a slab in our DFT code, 2 runs (96 to 144 atoms): 97 to 156 s each on 16 vCPUs (Intel Xeon)."]}